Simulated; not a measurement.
{"title": "Ordered monolayers of R–PO(OH)₂ (R = 1H,1H,2H,2H-perfluorodecyl) on bare Ti(0001)", "method": "Plane-wave PAW DFT in VASP 6.6.1, at 0 K with no vibrations. rev-vdW-DF2 relaxed the structures, and r²SCAN+rVV10, optB88-vdW and BEEF-vdW are single points on those. The three vdW-DFs use VASP's recommended PAW datasets at 500 eV, and r²SCAN+rVV10 harder ones at 600 eV. The single points have real-space projectors, a dipole correction and on a metal a finer mesh of k-points than the relaxations. Smearing is Gaussian, of 0.15 eV on a metal and otherwise 0.03, and energies are extrapolated to none. At each density, rigid molecules with extended chains were packed from random starts, the learned potential PET-MAD-S with D3 relaxed and varied the best of those, and DFT relaxed the lowest few. The free molecule is the lowest of up to four conformers, with its chain extended. A second search on the potential began from the lowest arrangements of the heads and their protons that it had found with ethyl tails.", "known_errors": "This kind of calculation missed our marks against measured monolayers, each of which was compared at its measured density, or else at the one with the lowest energy per molecule. For 33 layers the change of work function was off by 0.5 to 0.6 eV (69 to 87%, by the functional), mostly too negative, which is about as poor as guessing one value. Only 8 of those were measured from a clean face, and there rev-vdW-DF2 was off by 0.4 eV (56%). The tilts of 22 were off by 23° (109%), mostly too large. The thicknesses of 13 were off by 18%, and the densities of 18 by 19%, both mostly too small. The energies are unchecked. A second, harder search of 55 random layers found a packing over 0.1 eV lower for 3 of them, by up to 0.3 eV (16%). It moved their changes of work function, which depend strongly on the packing, by about 0.14 eV (12%) on average, and by up to 1.6 eV. Finer k-points moved 16 layers' energies by at most 0.02 eV (0.3% on average). The layer is a perfect crystal with at most three molecules in its cell, on a flat face. So small a cell can space the heads unevenly, which overstates a layer's crowding. A real layer has disordered chains, domains and pinholes, and may rebuild the face, as thiolates do on Cu, Ag and Au by binding adatoms. The search started from the stated form of the head, with acidic protons free to move, so another form may be lower. No barrier to forming the layer, or to its falling apart, was calculated. The energies leave out the entropy that a gas loses on binding, and any solvent, so they don't by themselves say which density forms. ", "face": {"name": "bare Ti(0001)", "made": "The slab was cut from the bulk crystal, with 4 atomic layers. The lowest 2 are held at the bulk's places. It keeps the lattice constants of r²SCAN+rVV10, and was relaxed again in each layer's own cell.", "caveat": "This slab's lowest state is magnetic in r²SCAN+rVV10, and more weakly so in RPBE, which wasn't checked against a measurement. The values here are with no spin."}, "molecule": {"formula": "C₁₀H₆F₁₇O₃P", "smiles": "OP(=O)(O)CCC(F)(F)C(F)(F)C(F)(F)C(F)(F)C(F)(F)C(F)(F)C(F)(F)C(F)(F)F", "R": "1H,1H,2H,2H-perfluorodecyl"}, "equation": "R–PO(OH)₂ → RPO₃H* + ½ H₂", "notation": "* marks what is on the face, and a negative energy is downhill from the clean face and the gas. A tilt is from the face's normal, and the thickness runs from the clean face's highest atom to each molecule's highest, both other than H, and is averaged over the cell's molecules. The change of work function is that of the vacuum level over the face, against that under the slab.", "layers": [{"molecules_per_nm²": 3.37, "area_per_molecule_Å²": 29.7, "molecules_in_the_cell": 1, "k_points": "8×8", "energy_of_the_equation_per_molecule_eV": {"rev-vdW-DF2": -4.65, "r²SCAN+rVV10": -5.24, "optB88-vdW": -5.26, "BEEF-vdW": -4.36}, "energy_per_area_in_rev-vdW-DF2_eV_per_nm²": -15.6, "change_of_work_function_eV": {"rev-vdW-DF2": -1.1, "r²SCAN+rVV10": -1.34, "optB88-vdW": -1.07, "BEEF-vdW": -0.99}, "work_function_of_the_clean_slab_eV": {"rev-vdW-DF2": 4.59, "r²SCAN+rVV10": 4.63, "optB88-vdW": 4.58, "BEEF-vdW": 4.53}, "tilt_of_each_tail_degrees": [34], "thickness_Å": 14.3, "gauche_bonds_within_the_cell's_tails": 0, "each_molecule's_bonds_to_the_face_Å": ["O–Ti 2.15, O–Ti 2.16, O–Ti 2.27, O–Ti 2.30, O–Ti 2.34, O–Ti 2.59"], "packings_relaxed_with_the_potential": 236, "doubts": ["Some of these results are doubtful; see the notes after them."], "notes_on_the_results": {"doubts": ["Another packing fell 1.91 eV a molecule lower in rev-vdW-DF2, as its P–O bond parted, so this layer may not last.", "A run with spin in rev-vdW-DF2, on the relaxations' k-points, kept 2.6 μB a cell, which the values leave out."]}}, {"molecules_per_nm²": 2.69, "area_per_molecule_Å²": 37.1, "molecules_in_the_cell": 1, "k_points": "6×9", "energy_of_the_equation_per_molecule_eV": {"rev-vdW-DF2": -4.74, "r²SCAN+rVV10": -5.4, "optB88-vdW": -5.34, "BEEF-vdW": -4.38}, "energy_per_area_in_rev-vdW-DF2_eV_per_nm²": -12.8, "change_of_work_function_eV": {"rev-vdW-DF2": -0.92, "r²SCAN+rVV10": -1.11, "optB88-vdW": -0.91, "BEEF-vdW": -0.83}, "work_function_of_the_clean_slab_eV": {"rev-vdW-DF2": 4.56, "r²SCAN+rVV10": 4.62, "optB88-vdW": 4.58, "BEEF-vdW": 4.53}, "tilt_of_each_tail_degrees": [50], "thickness_Å": 12.2, "gauche_bonds_within_the_cell's_tails": 0, "each_molecule's_bonds_to_the_face_Å": ["O–Ti 2.17, O–Ti 2.20, O–Ti 2.28, O–Ti 2.29, O–Ti 2.29, O–Ti 2.30"], "packings_relaxed_with_the_potential": 239, "DFT's_other_packings_above_it_eV_per_molecule": [0.13, 0.18, 0.25], "doubts": ["Some of these results are doubtful; see the notes after them."], "notes_on_the_results": {"doubts": ["Another packing fell 2.60 eV a molecule lower in rev-vdW-DF2, as an acidic H went to a metal atom, or came free, so this layer may not last.", "A run with spin in rev-vdW-DF2, on the relaxations' k-points, kept 2.7 μB a cell, which the values leave out."]}}, {"molecules_per_nm²": 2.25, "area_per_molecule_Å²": 44.5, "molecules_in_the_cell": 1, "k_points": "6×7", "energy_of_the_equation_per_molecule_eV": {"rev-vdW-DF2": -4.82, "r²SCAN+rVV10": -5.45, "optB88-vdW": -5.36, "BEEF-vdW": -4.49}, "energy_per_area_in_rev-vdW-DF2_eV_per_nm²": -10.8, "change_of_work_function_eV": {"rev-vdW-DF2": -0.82, "r²SCAN+rVV10": -1.01, "optB88-vdW": -0.81, "BEEF-vdW": -0.73}, "work_function_of_the_clean_slab_eV": {"rev-vdW-DF2": 4.57, "r²SCAN+rVV10": 4.63, "optB88-vdW": 4.58, "BEEF-vdW": 4.53}, "tilt_of_each_tail_degrees": [57], "thickness_Å": 10.8, "gauche_bonds_within_the_cell's_tails": 0, "each_molecule's_bonds_to_the_face_Å": ["O–Ti 2.17, O–Ti 2.20, O–Ti 2.24, O–Ti 2.26, O–Ti 2.31, O–Ti 2.40"], "packings_relaxed_with_the_potential": 236, "DFT's_other_packings_above_it_eV_per_molecule": [0.17, 0.23], "doubts": ["Some of these results are doubtful; see the notes after them."], "notes_on_the_results": {"doubts": ["A run with spin in rev-vdW-DF2, on the relaxations' k-points, kept 3.7 μB a cell, which the values leave out."]}}], "between_the_densities": {"molecules_per_nm²_with_the_lowest_energy_per_molecule": {"rev-vdW-DF2": 2.25, "r²SCAN+rVV10": 2.25, "optB88-vdW": 2.25, "BEEF-vdW": 2.25}, "one_density_is_within_0.05_eV_of_the_lowest_in_every_method": true, "energy_of_each_added_molecule_eV": {"from 2.25 to 2.69 per nm²": {"rev-vdW-DF2": -4.3, "r²SCAN+rVV10": -5.2, "optB88-vdW": -5.2, "BEEF-vdW": -3.8}, "from 2.69 to 3.37 per nm²": {"rev-vdW-DF2": -4.3, "r²SCAN+rVV10": -4.6, "optB88-vdW": -4.9, "BEEF-vdW": -4.3}}, "note": "An added molecule's energy is a small difference between two layers, which magnifies their errors several times."}, "structure_of_one_layer": {"molecules_per_nm²": 3.37, "cell_Å": [[5.855, 0.0, 0.0], [-2.928, 5.071, 0.0], [0.0, 0.0, 42.0]], "atoms_Å": ["Ti 0.00 1.69 1.00 held", "Ti 1.46 0.85 3.31 held", "Ti 0.05 1.68 5.63", "Ti 1.49 0.93 7.97", "Ti -1.46 4.23 1.00 held", "Ti 0.00 3.38 3.31 held", "Ti -1.49 4.27 5.80", "Ti -0.02 3.32 7.87", "Ti 2.93 1.69 1.00 held", "Ti 4.39 0.85 3.31 held", "Ti 2.90 1.68 5.63", "Ti 4.41 0.91 7.76", "Ti 1.46 4.23 1.00 held", "Ti 2.93 3.38 3.31 held", "Ti 1.45 4.23 5.69", "Ti 2.89 3.31 7.91", "O 2.63 4.81 9.42", "P 1.34 5.01 10.29", "O 0.14 4.95 9.27", "O 1.38 6.42 11.00", "C 1.00 3.75 11.51", "C 2.00 3.47 12.64", "C 1.48 2.25 13.39", "F 1.55 1.12 12.59", "F 0.15 2.42 13.69", "C 2.23 1.94 14.72", "F 3.55 1.73 14.42", "F 2.14 3.06 15.51", "C 1.70 0.70 15.53", "F 1.95 -0.41 14.78", "F 0.36 0.83 15.70", "C 2.36 0.51 16.95", "F 3.71 0.41 16.79", "F 2.08 1.61 17.70", "C 1.84 -0.77 17.72", "F 0.49 -0.68 17.85", "F 2.15 -1.87 16.98", "C 2.46 -0.95 19.16", "F 2.17 0.15 19.91", "F 3.81 -1.07 19.04", "C 1.92 -2.21 19.93", "F 0.57 -2.09 20.08", "F 2.19 -3.33 19.21", "C 2.52 -2.42 21.36", "F 3.86 -2.59 21.31", "F 2.24 -1.38 22.17", "F 1.97 -3.54 21.88", "H 1.44 7.10 10.18", "H 0.86 2.85 10.88", "H 0.02 4.03 11.92", "H 2.07 4.32 13.33", "H 3.00 3.23 12.26"]}, "run_times": ["rev-vdW-DF2 relaxation of a molecule in VASP, with the learned potential PET-MAD-S choosing the steps, 3 runs (37 atoms): 749 to 2,086 s each on 32 vCPUs (AMD EPYC).", "single points of a molecule in VASP, in rev-vdW-DF2, optB88-vdW, BEEF-vdW (37 atoms): 1,159 s on 32 vCPUs (AMD EPYC).", "single points of a molecule in VASP, in r²SCAN+rVV10 (37 atoms): 684 s on 32 vCPUs (AMD EPYC).", "rev-vdW-DF2 relaxation of a molecule in VASP, with the learned potential PET-MAD-S choosing the steps (2 atoms): 160 s on 8 vCPUs (AMD EPYC).", "single points of a molecule in VASP, in rev-vdW-DF2, optB88-vdW, BEEF-vdW (2 atoms): 206 s on 8 vCPUs (AMD EPYC).", "single points of a molecule in VASP, in r²SCAN+rVV10 (2 atoms): 183 s on 8 vCPUs (AMD EPYC).", "search over packings with the learned potential PET-MAD-S and D3, 18 runs (28 to 60 atoms): 139 to 690 s each on 16 vCPUs (AMD EPYC, Intel Xeon).", "rev-vdW-DF2 relaxation in VASP, with the learned potential PET-MAD-S choosing the steps, 12 runs (52 to 60 atoms): 4,905 to 22,575 s each on 32 vCPUs (AMD EPYC, Intel Xeon).", "rev-vdW-DF2 relaxation in VASP, with the learned potential PET-MAD-S choosing the steps, 7 runs (16 to 24 atoms): 1,000 to 1,870 s each on 16 vCPUs (AMD EPYC, Intel Xeon).", "single points in VASP, in rev-vdW-DF2, optB88-vdW, BEEF-vdW, 3 runs (52 to 60 atoms): 2,953 to 4,324 s each on 32 vCPUs (AMD EPYC).", "single points in VASP, in r²SCAN+rVV10, 6 runs (16 to 60 atoms): 6,510 to 14,272 s each on 32 vCPUs (AMD EPYC, Intel Xeon).", "single points in VASP, in rev-vdW-DF2, with spin, 3 runs (52 to 60 atoms): 1,243 to 1,769 s each on 32 vCPUs (AMD EPYC, Intel Xeon).", "single points in VASP, in rev-vdW-DF2, optB88-vdW, BEEF-vdW, 3 runs (16 to 24 atoms): 3,600 to 4,497 s each on 16 vCPUs (AMD EPYC)."]}